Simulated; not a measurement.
{"formula": "Nb6W5Mn", "space_group": "Immm", "property": "Bader charges", "method": {"name": "r²SCAN, with Bader's analysis of the density", "program": "our DFT code", "known_error": "In our tests on over 100 crystals, our DFT code's and VASP's mean charges of an element differed by 0.01 e in the median, and by about 0.3 e at most, in perchlorates, where our DFT code's match a calculation with all the electrons."}, "notes": ["Sites are numbered by element in the order of the structure's list, and are given only where an element's atoms differ by 0.05 e or more.", "A Bader charge is not an oxidation state: in a salt it's usually smaller, and in an alloy it also counts how the atoms share the space.", "Our own script averages the atoms' charges, and gives any maximum of the density on a bond between two like atoms of a non-metal or metalloid to those atoms.", "Electrons between the atoms, as in an electride, count as an atom's unless the density has a maximum there.", "The values leave out spin–orbit coupling.", "The remaining notes are on the crystal's structure and ground state.", "r²SCAN can give a metal moments that are too large, or that the real one lacks, and can choose the wrong order."], "values": {"mean_charges_e": {"Nb": 0.67, "W": -0.76, "Mn": -0.21}, "charges_of_unlike_sites_e": {"W1": -0.81, "W2": -0.67, "W3": -0.82}, "mean_basin_volumes_Å3": {"Nb": 14.6, "W": 19.5, "Mn": 14.5}}, "structure": {"cell": {"a": 4.548, "b": 6.428, "c": 13.681}, "sites": [["Nb", "4g", 0, 0.2478, 0], ["Nb", "8l", 0, 0.2511, 0.3327], ["W", "2b", 0, 0.5, 0.5], ["W", "4i", 0, 0, 0.1669], ["W", "4j", 0.5, 0, 0.3358], ["Mn", "2c", 0.5, 0.5, 0]], "relaxed_in": "r²SCAN", "starting_structure": "a guess, made by putting other elements into a known structure and scaling its cell"}, "ground_state": {"method": "r²SCAN", "program": "our DFT code", "energy_above_hull_meV_per_atom": 50, "magnetic_order": "antiferromagnetic"}, "run_times": {"this_property": ["Our DFT code, r²SCAN single point with Bader charges (24 atoms, 216 k-points, spin-polarised): 86 s on 16 vCPUs (AMD EPYC)."]}}